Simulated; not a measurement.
{"series": "Thermal ALD on Pt(111) with HCOOH", "what_changes": "the metal's precursor", "about": "These values are gathered from the members' own records, and the series may have further members that aren't given here. A pair of members is compared in the methods that have both. The methods disagree on it if two put it in opposite orders, each by more than any stated margin, and it's otherwise too close to tell if one is within that margin. Signs are counted likewise. A percentage is null where the mean size is within the margin. Agreement between methods doesn't show that they're right.", "quantities": [{"quantity": "the lowest temperature at which the film grows, limited or not, in K", "methods_and_checks": ["Our own mean-field simulations of thermal ALD on one face of the film, every 25 °C from 50 to 650 °C, with rate constants from plane-wave DFT: rev-vdW-DF2's structures and vibrations, and each functional's single points. Doses are 10 Pa of the precursor for 2 s and 100 Pa of each co-reactant for 10 s. optB88-vdW is close kin to rev-vdW-DF2, and RPBE has no dispersion, which can give a molecule a false barrier to landing. The model has only the film's own surface and buries free carbon only where a quantity says so, so it can miss the decomposition that ends a real window. It assumes that by-products never return, so that an uphill cycle can run, that a dose of Si or B limits itself, and that just one layer of a compound film can react in a cycle, and mixes freely. It also assumes that H and a co-reactant's own species don't crowd the precursor's, though in DFT's layers they do. Many windows rest on that, so a note gives rev-vdW-DF2's value with shared crowding where it differs. Each cycle has its own list of steps, whose choice can change a carbon-bearing precursor's growth hundreds of times, and decide whether there is any. A full layer can jam, since a step's products need their whole size in it, which can give a false lack of growth. Growth can be very sensitive to those sizes: making one residue 7% smaller cut one cycle's a hundredfold, and giving fragments that differ only in H their own sizes, in place of one, moved some onsets by over 200 K, in several functionals alike. Growth counts as the film's where it's near its composition, the precursor doesn't go on depositing with its residues, and no one foreign solid stays favoured, with over one atom a nm² of its foreign elements on the face, through all the doses (in unlimited growth, the precursor's) of the last cycle, or of most of the last ones where they swing. One usually is after some dose, so a real film may be impure. Growth doesn't count as self-limited where a longer dose of the precursor, or of a co-reactant with Al or Zn, was found to raise the deposit steeply, to several layers. All four functionals put every checked deposition from a halide, a carbonyl or RuO4 too far uphill, by about half of its enthalpy's mean size, so a lack of growth, or etching, may be false even where they agree. This model missed our pass mark against published processes (70% of each outcome right, and temperatures within 50 K, better than guessing their median and 75% in order). So did an earlier version, whose cases guided its changes. It ran at its own doses, on flat faces, and is fitted to no case, but wasn't built blind to any. Growth counted, self-limited or not, at any temperature that the paper tried, unless one foreign solid stayed favoured. The figures are rev-vdW-DF2's. Its new cases are too few for a pass. Of 6 processes that grew the metal, it grew it in 3, but all of those are just old cases with one more dose. In 6 that grew an oxide or a nitride, it grew no metal, but nothing else either. For 7 precursors, its temperatures of decomposition were a mean 219 K from the published ones (42% of the absolute temperature; +162 K with its sign), or 120 K (23%; +40 K) if their carbon can become graphite, against 85 K for guessing their median. Many of the published ones are only upper bounds, and one is disputed. On the old cases, which are no test of the changes, it grew the metal in 19 of the 24 that did (RPBE in 4, and rev-vdW-DF2 in 2 if every adsorbate crowds every other), and wrongly in 3 of the 11 that didn't. It was off by 78 K (16%; +58 K) in 18 lowest reported temperatures of growth, against 47 K for guessing, and by 267 K (50%; +255 K) in 8 of decomposition, or 126 K (24%; +37 K) with graphite, against 86 K. Temperatures outside 50 to 650 °C count as those ends, and without graphite 9 of the 15 precursors didn't decompose below 650 °C. Most of the processes that grew the metal burn the ligands of Ru, Rh or Ir, and none confirms the model's growth from a chloride, or of a silicide or an aluminide. The model also missed our pass mark on published processes for Co, Cu, Ni, Pt, W and four nitrides, with no silicide or aluminide among them. They were listed beforehand, but the model was then changed after runs on closely related cycles, and a few weren't calculated. In rev-vdW-DF2 it grew the metal in 13 of 15 that did (7 if every adsorbate crowds every other, and 4 in RPBE), though two of those were only a Cu precursor's own decomposition. The count stayed at 13 until more of nitrogen's steps were added, which made it 14, but that came after these results had been seen, so the gain is no test. It grew the metal in just 2 of 12 more that had been set aside as poorer tests. It grew a conducting nitride in 2 of 10 that did, and only from 450 °C. Of 28 that gave an oxide, another nitride or nothing, it wrongly grew the conductor in 11 (4 with that crowding), and nothing in 14. With O₂ or O₃ as the only co-reactant, all 12 processes of Co, Cu, Ni and W really gave oxides, but it gave the metal in 7. It was off by a mean 122 K (23% of the absolute temperature; +89 K with its sign) in 11 lowest reported temperatures of growth, most of all on the nitrides, against 79 K for guessing their median. In 11 temperatures of decomposition, many only bounds and none on Cu or Ni, it was off by 264 K (51%; +264 K), or 135 K (26%; +84 K) with graphite, against 66 K. Those figures count as 650 °C the 2 that didn't grow below that, and the 7 that didn't decompose (1 with graphite)."], "members": [{"member": "Pt(CH2CHCH2)2", "note": "None up to 923 K in rev-vdW-DF2, optB88-vdW and RPBE. Perhaps lower in r²SCAN+rVV10. The cycles already deposit from 323 K in rev-vdW-DF2 (solid C), 323 K in optB88-vdW (solid C) and 473 K in RPBE (solid C), and only the favouring of that solid keeps this from counting. How much of it would form wasn't calculated. As the precursor lands, a ligand already lets go of much of its hold on the metal, so its binding includes that, and its first barriers aren't those of the whole molecule. Whether a search finds such a form is partly chance, and can make similar precursors' binding differ by over 2 eV. The precursor's carbon has no sink in the model's main runs, so any that stays shuts the face, and limits the growth by assumption. A lack of deposition by the precursor alone, or a window's upper end, is therefore no sign that it's stable. In the other limit, if its carbon can also become graphite with no barrier, which may be too easy, the precursor alone first goes on depositing at 50 °C in rev-vdW-DF2. Only bare C atoms and chains become graphite, so any other fragments can jam the face, and delay that by over 100 K. Growth counts as self-limited at 300 °C in rev-vdW-DF2; 350 to 400 °C in r²SCAN+rVV10; 250 °C in optB88-vdW, though it's unlimited at a lower temperature. Only thresholds tell the two apart, so it may still rise in step with the dose. ", "r²SCAN+rVV10": 323.0}, {"member": "Pt(CH3)2(CO)2", "note": "None up to 923 K in rev-vdW-DF2, r²SCAN+rVV10, optB88-vdW and RPBE. The cycles already deposit from 398 K in rev-vdW-DF2 (solid C), 398 K in r²SCAN+rVV10 (solid C), 398 K in optB88-vdW (solid C) and 373 K in RPBE (solid C), and only the favouring of that solid keeps this from counting. How much of it would form wasn't calculated. The precursor's carbon has no sink in the model's main runs, so any that stays shuts the face, and limits the growth by assumption. A lack of deposition by the precursor alone, or a window's upper end, is therefore no sign that it's stable. In the other limit, if its carbon can also become graphite with no barrier, which may be too easy, the precursor alone first goes on depositing at 125 °C in rev-vdW-DF2. Only bare C atoms and chains become graphite, so any other fragments can jam the face, and delay that by over 100 K."}, {"member": "Pt(CH3)2(cod)", "note": "None up to 923 K in RPBE. The cycles already deposit from 698 K in optB88-vdW (solid C), and only the favouring of that solid keeps this from counting. How much of it would form wasn't calculated. At 450 °C rev-vdW-DF2 favours solid C after Pt(CH3)2(cod), by 1.17 eV an atom. The model keeps such atoms on top, for another dose to remove, so a real film may be less pure, or that solid. As the precursor lands, a ligand already lets go of much of its hold on the metal, so its binding includes that, and its first barriers aren't those of the whole molecule. Whether a search finds such a form is partly chance, and can make similar precursors' binding differ by over 2 eV. The precursor's carbon has no sink in the model's main runs, so any that stays shuts the face, and limits the growth by assumption. A lack of deposition by the precursor alone, or a window's upper end, is therefore no sign that it's stable. In the other limit, if its carbon can also become graphite with no barrier, which may be too easy, the precursor alone first goes on depositing at 450 °C in rev-vdW-DF2. Only bare C atoms and chains become graphite, so any other fragments can jam the face, and delay that by over 100 K. ", "rev-vdW-DF2": 723.0, "r²SCAN+rVV10": 748.0, "optB88-vdW": 748.0}, {"member": "Pt(CH3)3Cp", "note": "None up to 923 K in RPBE. With shared crowding, 673 K. The cycles already deposit from 698 K in r²SCAN+rVV10 (solid C), and only the favouring of that solid keeps this from counting. How much of it would form wasn't calculated. At 425 °C rev-vdW-DF2 favours solid C after Pt(CH3)3Cp, by 0.97 eV an atom. The model keeps such atoms on top, for another dose to remove, so a real film may be less pure, or that solid. As the precursor lands, a ligand already lets go of much of its hold on the metal, so its binding includes that, and its first barriers aren't those of the whole molecule. Whether a search finds such a form is partly chance, and can make similar precursors' binding differ by over 2 eV. The precursor's carbon has no sink in the model's main runs, so any that stays shuts the face, and limits the growth by assumption. A lack of deposition by the precursor alone, or a window's upper end, is therefore no sign that it's stable. In the other limit, if its carbon can also become graphite with no barrier, which may be too easy, the precursor alone first goes on depositing at 425 °C in rev-vdW-DF2. Only bare C atoms and chains become graphite, so any other fragments can jam the face, and delay that by over 100 K. ", "rev-vdW-DF2": 698.0, "r²SCAN+rVV10": 723.0, "optB88-vdW": 748.0}, {"member": "Pt(MeCp)(CH3)3", "note": "None up to 923 K in RPBE. With shared crowding, 698 K. The cycles already deposit from 673 K in rev-vdW-DF2 (solid C) and 698 K in optB88-vdW (solid C), and only the favouring of that solid keeps this from counting. How much of it would form wasn't calculated. The precursor's carbon has no sink in the model's main runs, so any that stays shuts the face, and limits the growth by assumption. A lack of deposition by the precursor alone, or a window's upper end, is therefore no sign that it's stable. In the other limit, if its carbon can also become graphite with no barrier, which may be too easy, the precursor alone first goes on depositing at 425 °C in rev-vdW-DF2. Only bare C atoms and chains become graphite, so any other fragments can jam the face, and delay that by over 100 K.", "rev-vdW-DF2": 723.0, "r²SCAN+rVV10": 823.0, "optB88-vdW": 748.0}, {"member": "Pt(PF3)4", "note": "None up to 923 K in RPBE. Perhaps lower in rev-vdW-DF2, r²SCAN+rVV10 and optB88-vdW.", "rev-vdW-DF2": 323.0, "r²SCAN+rVV10": 323.0, "optB88-vdW": 323.0}, {"member": "Pt(acac)2", "note": "None up to 923 K in RPBE. The cycles already deposit from 573 K in rev-vdW-DF2 (solid C), 498 K in r²SCAN+rVV10 (solid C) and 573 K in optB88-vdW (solid C), and only the favouring of that solid keeps this from counting. How much of it would form wasn't calculated. At 375 °C rev-vdW-DF2 favours solid C after Pt(acac)2, by 1.14 eV an atom. The model keeps such atoms on top, for another dose to remove, so a real film may be less pure, or that solid. The precursor's carbon has no sink in the model's main runs, so any that stays shuts the face, and limits the growth by assumption. A lack of deposition by the precursor alone, or a window's upper end, is therefore no sign that it's stable. In the other limit, if its carbon can also become graphite with no barrier, which may be too easy, the precursor alone first goes on depositing at 175 °C in rev-vdW-DF2. Only bare C atoms and chains become graphite, so any other fragments can jam the face, and delay that by over 100 K. Growth counts as self-limited at 325 to 350 °C in optB88-vdW, though it's unlimited at a lower temperature. Only thresholds tell the two apart, so it may still rise in step with the dose. At 300 °C in rev-vdW-DF2 the cycles don't settle, but swing, and their mean is given. Such swings need the model's uniform layer, and may not be real.", "rev-vdW-DF2": 623.0, "r²SCAN+rVV10": 673.0, "optB88-vdW": 623.0}, {"member": "PtF6", "note": "None up to 923 K in RPBE. With shared crowding, 373 K. At 100 °C rev-vdW-DF2 favours solid PtF4 after PtF6, by 0.26 eV an atom. The model keeps such atoms on top, for another dose to remove, so a real film may be less pure, or that solid. PtF4 or PtF5 leaves as fast as its vapour pressure in the model allows at 50 to 75 °C in rev-vdW-DF2; 175 to 225 °C in r²SCAN+rVV10; 100 to 150 °C in optB88-vdW. That rate is an upper bound, and the pressure can be several powers of ten off, so any etching, onset or end of growth there is unsure. At 150 °C in r²SCAN+rVV10 the cycles don't settle, but swing, and their mean is given. Such swings need the model's uniform layer, and may not be real.", "rev-vdW-DF2": 348.0, "r²SCAN+rVV10": 423.0, "optB88-vdW": 398.0}], "agreement": {"margin": 25.0, "all methods": {"on_each_member's_sign": {"agree": 6, "disagree": 0}, "on_each_pair's_order": {"agree": 11, "disagree": 0, "too_close_to_tell": 4}}, "rev-vdW-DF2 against r²SCAN+rVV10": {"on_each_member's_sign": {"agree": 6, "disagree": 0}, "on_each_pair's_order": {"agree": 11, "disagree": 0, "too_close_to_tell": 4}, "mean_difference": -45.8, "mean_absolute_difference_as_percent_of_the_mean_size": 7.4, "mean_absolute_difference_in_changes_between_members_as_percent_of_their_mean_size": 19.1}, "optB88-vdW against r²SCAN+rVV10": {"on_each_member's_sign": {"agree": 6, "disagree": 0}, "on_each_pair's_order": {"agree": 12, "disagree": 0, "too_close_to_tell": 3}, "mean_difference": -20.8, "mean_absolute_difference_as_percent_of_the_mean_size": 4.7, "mean_absolute_difference_in_changes_between_members_as_percent_of_their_mean_size": 19.1}}}, {"quantity": "the lowest temperature at which the precursor by itself goes on depositing its metal, or a carbide, nitride, oxide or phosphide of it, in K", "methods_and_checks": ["Our own mean-field simulations of thermal ALD on one face of the film, every 25 °C from 50 to 650 °C, with rate constants from plane-wave DFT: rev-vdW-DF2's structures and vibrations, and each functional's single points. Doses are 10 Pa of the precursor for 2 s and 100 Pa of each co-reactant for 10 s. optB88-vdW is close kin to rev-vdW-DF2, and RPBE has no dispersion, which can give a molecule a false barrier to landing. The model has only the film's own surface and buries free carbon only where a quantity says so, so it can miss the decomposition that ends a real window. It assumes that by-products never return, so that an uphill cycle can run, that a dose of Si or B limits itself, and that just one layer of a compound film can react in a cycle, and mixes freely. It also assumes that H and a co-reactant's own species don't crowd the precursor's, though in DFT's layers they do. Many windows rest on that, so a note gives rev-vdW-DF2's value with shared crowding where it differs. Each cycle has its own list of steps, whose choice can change a carbon-bearing precursor's growth hundreds of times, and decide whether there is any. A full layer can jam, since a step's products need their whole size in it, which can give a false lack of growth. Growth can be very sensitive to those sizes: making one residue 7% smaller cut one cycle's a hundredfold, and giving fragments that differ only in H their own sizes, in place of one, moved some onsets by over 200 K, in several functionals alike. Growth counts as the film's where it's near its composition, the precursor doesn't go on depositing with its residues, and no one foreign solid stays favoured, with over one atom a nm² of its foreign elements on the face, through all the doses (in unlimited growth, the precursor's) of the last cycle, or of most of the last ones where they swing. One usually is after some dose, so a real film may be impure. Growth doesn't count as self-limited where a longer dose of the precursor, or of a co-reactant with Al or Zn, was found to raise the deposit steeply, to several layers. All four functionals put every checked deposition from a halide, a carbonyl or RuO4 too far uphill, by about half of its enthalpy's mean size, so a lack of growth, or etching, may be false even where they agree. This model missed our pass mark against published processes (70% of each outcome right, and temperatures within 50 K, better than guessing their median and 75% in order). So did an earlier version, whose cases guided its changes. It ran at its own doses, on flat faces, and is fitted to no case, but wasn't built blind to any. Growth counted, self-limited or not, at any temperature that the paper tried, unless one foreign solid stayed favoured. The figures are rev-vdW-DF2's. Its new cases are too few for a pass. Of 6 processes that grew the metal, it grew it in 3, but all of those are just old cases with one more dose. In 6 that grew an oxide or a nitride, it grew no metal, but nothing else either. For 7 precursors, its temperatures of decomposition were a mean 219 K from the published ones (42% of the absolute temperature; +162 K with its sign), or 120 K (23%; +40 K) if their carbon can become graphite, against 85 K for guessing their median. Many of the published ones are only upper bounds, and one is disputed. On the old cases, which are no test of the changes, it grew the metal in 19 of the 24 that did (RPBE in 4, and rev-vdW-DF2 in 2 if every adsorbate crowds every other), and wrongly in 3 of the 11 that didn't. It was off by 78 K (16%; +58 K) in 18 lowest reported temperatures of growth, against 47 K for guessing, and by 267 K (50%; +255 K) in 8 of decomposition, or 126 K (24%; +37 K) with graphite, against 86 K. Temperatures outside 50 to 650 °C count as those ends, and without graphite 9 of the 15 precursors didn't decompose below 650 °C. Most of the processes that grew the metal burn the ligands of Ru, Rh or Ir, and none confirms the model's growth from a chloride, or of a silicide or an aluminide. The model also missed our pass mark on published processes for Co, Cu, Ni, Pt, W and four nitrides, with no silicide or aluminide among them. They were listed beforehand, but the model was then changed after runs on closely related cycles, and a few weren't calculated. In rev-vdW-DF2 it grew the metal in 13 of 15 that did (7 if every adsorbate crowds every other, and 4 in RPBE), though two of those were only a Cu precursor's own decomposition. The count stayed at 13 until more of nitrogen's steps were added, which made it 14, but that came after these results had been seen, so the gain is no test. It grew the metal in just 2 of 12 more that had been set aside as poorer tests. It grew a conducting nitride in 2 of 10 that did, and only from 450 °C. Of 28 that gave an oxide, another nitride or nothing, it wrongly grew the conductor in 11 (4 with that crowding), and nothing in 14. With O₂ or O₃ as the only co-reactant, all 12 processes of Co, Cu, Ni and W really gave oxides, but it gave the metal in 7. It was off by a mean 122 K (23% of the absolute temperature; +89 K with its sign) in 11 lowest reported temperatures of growth, most of all on the nitrides, against 79 K for guessing their median. In 11 temperatures of decomposition, many only bounds and none on Cu or Ni, it was off by 264 K (51%; +264 K), or 135 K (26%; +84 K) with graphite, against 66 K. Those figures count as 650 °C the 2 that didn't grow below that, and the 7 that didn't decompose (1 with graphite)."], "members": [{"member": "Pt(CH2CHCH2)2", "note": "Perhaps lower in rev-vdW-DF2, r²SCAN+rVV10 and optB88-vdW. As the precursor lands, a ligand already lets go of much of its hold on the metal, so its binding includes that, and its first barriers aren't those of the whole molecule. Whether a search finds such a form is partly chance, and can make similar precursors' binding differ by over 2 eV. The precursor's carbon has no sink in the model's main runs, so any that stays shuts the face, and limits the growth by assumption. A lack of deposition by the precursor alone, or a window's upper end, is therefore no sign that it's stable. In the other limit, if its carbon can also become graphite with no barrier, which may be too easy, the precursor alone first goes on depositing at 50 °C in rev-vdW-DF2. Only bare C atoms and chains become graphite, so any other fragments can jam the face, and delay that by over 100 K.", "rev-vdW-DF2": 323.0, "r²SCAN+rVV10": 323.0, "optB88-vdW": 323.0, "RPBE": 473.0}, {"member": "Pt(CH3)2(CO)2", "note": "With shared crowding, 473 K. The precursor's carbon has no sink in the model's main runs, so any that stays shuts the face, and limits the growth by assumption. A lack of deposition by the precursor alone, or a window's upper end, is therefore no sign that it's stable. In the other limit, if its carbon can also become graphite with no barrier, which may be too easy, the precursor alone first goes on depositing at 125 °C in rev-vdW-DF2. Only bare C atoms and chains become graphite, so any other fragments can jam the face, and delay that by over 100 K.", "rev-vdW-DF2": 398.0, "r²SCAN+rVV10": 398.0, "optB88-vdW": 398.0, "RPBE": 398.0}, {"member": "Pt(CH3)2(cod)", "note": "No temperature can be given in rev-vdW-DF2, r²SCAN+rVV10, optB88-vdW and RPBE. As the precursor lands, a ligand already lets go of much of its hold on the metal, so its binding includes that, and its first barriers aren't those of the whole molecule. Whether a search finds such a form is partly chance, and can make similar precursors' binding differ by over 2 eV. The precursor's carbon has no sink in the model's main runs, so any that stays shuts the face, and limits the growth by assumption. A lack of deposition by the precursor alone, or a window's upper end, is therefore no sign that it's stable. In the other limit, if its carbon can also become graphite with no barrier, which may be too easy, the precursor alone first goes on depositing at 450 °C in rev-vdW-DF2. Only bare C atoms and chains become graphite, so any other fragments can jam the face, and delay that by over 100 K."}, {"member": "Pt(CH3)3Cp", "note": "No temperature can be given in rev-vdW-DF2, r²SCAN+rVV10 and RPBE. As the precursor lands, a ligand already lets go of much of its hold on the metal, so its binding includes that, and its first barriers aren't those of the whole molecule. Whether a search finds such a form is partly chance, and can make similar precursors' binding differ by over 2 eV. The precursor's carbon has no sink in the model's main runs, so any that stays shuts the face, and limits the growth by assumption. A lack of deposition by the precursor alone, or a window's upper end, is therefore no sign that it's stable. In the other limit, if its carbon can also become graphite with no barrier, which may be too easy, the precursor alone first goes on depositing at 425 °C in rev-vdW-DF2. Only bare C atoms and chains become graphite, so any other fragments can jam the face, and delay that by over 100 K.", "optB88-vdW": 923.0}, {"member": "Pt(MeCp)(CH3)3", "note": "No temperature can be given in rev-vdW-DF2, r²SCAN+rVV10 and RPBE. The precursor's carbon has no sink in the model's main runs, so any that stays shuts the face, and limits the growth by assumption. A lack of deposition by the precursor alone, or a window's upper end, is therefore no sign that it's stable. In the other limit, if its carbon can also become graphite with no barrier, which may be too easy, the precursor alone first goes on depositing at 425 °C in rev-vdW-DF2. Only bare C atoms and chains become graphite, so any other fragments can jam the face, and delay that by over 100 K.", "optB88-vdW": 923.0}, {"member": "Pt(PF3)4", "note": "None up to 923 K in RPBE. Perhaps lower in rev-vdW-DF2, r²SCAN+rVV10 and optB88-vdW.", "rev-vdW-DF2": 323.0, "r²SCAN+rVV10": 323.0, "optB88-vdW": 323.0}, {"member": "Pt(acac)2", "note": "No temperature can be given in rev-vdW-DF2 and RPBE. The precursor's carbon has no sink in the model's main runs, so any that stays shuts the face, and limits the growth by assumption. A lack of deposition by the precursor alone, or a window's upper end, is therefore no sign that it's stable. In the other limit, if its carbon can also become graphite with no barrier, which may be too easy, the precursor alone first goes on depositing at 175 °C in rev-vdW-DF2. Only bare C atoms and chains become graphite, so any other fragments can jam the face, and delay that by over 100 K.", "r²SCAN+rVV10": 673.0, "optB88-vdW": 598.0}, {"member": "PtF6", "note": "None up to 923 K in rev-vdW-DF2, r²SCAN+rVV10, optB88-vdW and RPBE. PtF4 leaves as fast as its vapour pressure in the model allows at 50 to 75 °C in rev-vdW-DF2; 175 °C in r²SCAN+rVV10; 125 °C in optB88-vdW. That rate is an upper bound, and the pressure can be several powers of ten off, so any etching, onset or end of growth there is unsure."}], "agreement": {"margin": 25.0, "all methods but RPBE": {"on_each_member's_sign": {"agree": 4, "disagree": 0}, "on_each_pair's_order": {"agree": 5, "disagree": 0, "too_close_to_tell": 1}}, "all methods": {"on_each_member's_sign": {"agree": 4, "disagree": 0}, "on_each_pair's_order": {"agree": 4, "disagree": 1, "too_close_to_tell": 1}}, "r²SCAN+rVV10 against optB88-vdW": {"on_each_member's_sign": {"agree": 4, "disagree": 0}, "on_each_pair's_order": {"agree": 5, "disagree": 0, "too_close_to_tell": 1}, "mean_difference": 18.8, "mean_absolute_difference_as_percent_of_the_mean_size": 4.6, "mean_absolute_difference_in_changes_between_members_as_percent_of_their_mean_size": 25.0}, "rev-vdW-DF2 against optB88-vdW": {"on_each_member's_sign": {"agree": 3, "disagree": 0}, "on_each_pair's_order": {"agree": 2, "disagree": 0, "too_close_to_tell": 1}, "mean_difference": 0.0, "mean_absolute_difference_as_percent_of_the_mean_size": 0.0, "mean_absolute_difference_in_changes_between_members_as_percent_of_their_mean_size": 0.0}, "RPBE against optB88-vdW": {"on_each_member's_sign": {"agree": 2, "disagree": 0}, "on_each_pair's_order": {"agree": 0, "disagree": 1}, "mean_difference": 75.0, "mean_absolute_difference_as_percent_of_the_mean_size": 20.8, "mean_absolute_difference_in_changes_between_members_as_percent_of_their_mean_size": 200.0}}}, {"quantity": "the lowest temperature at which one dose of the precursor by itself leaves a C atom a nm² in broken ligands, in K", "methods_and_checks": ["Our own mean-field simulations of thermal ALD on one face of the film, every 25 °C from 50 to 650 °C, with rate constants from plane-wave DFT: rev-vdW-DF2's structures and vibrations, and each functional's single points. Doses are 10 Pa of the precursor for 2 s and 100 Pa of each co-reactant for 10 s. optB88-vdW is close kin to rev-vdW-DF2, and RPBE has no dispersion, which can give a molecule a false barrier to landing. The model has only the film's own surface and buries free carbon only where a quantity says so, so it can miss the decomposition that ends a real window. It assumes that by-products never return, so that an uphill cycle can run, that a dose of Si or B limits itself, and that just one layer of a compound film can react in a cycle, and mixes freely. It also assumes that H and a co-reactant's own species don't crowd the precursor's, though in DFT's layers they do. Many windows rest on that, so a note gives rev-vdW-DF2's value with shared crowding where it differs. Each cycle has its own list of steps, whose choice can change a carbon-bearing precursor's growth hundreds of times, and decide whether there is any. A full layer can jam, since a step's products need their whole size in it, which can give a false lack of growth. Growth can be very sensitive to those sizes: making one residue 7% smaller cut one cycle's a hundredfold, and giving fragments that differ only in H their own sizes, in place of one, moved some onsets by over 200 K, in several functionals alike. Growth counts as the film's where it's near its composition, the precursor doesn't go on depositing with its residues, and no one foreign solid stays favoured, with over one atom a nm² of its foreign elements on the face, through all the doses (in unlimited growth, the precursor's) of the last cycle, or of most of the last ones where they swing. One usually is after some dose, so a real film may be impure. Growth doesn't count as self-limited where a longer dose of the precursor, or of a co-reactant with Al or Zn, was found to raise the deposit steeply, to several layers. All four functionals put every checked deposition from a halide, a carbonyl or RuO4 too far uphill, by about half of its enthalpy's mean size, so a lack of growth, or etching, may be false even where they agree. This model missed our pass mark against published processes (70% of each outcome right, and temperatures within 50 K, better than guessing their median and 75% in order). So did an earlier version, whose cases guided its changes. It ran at its own doses, on flat faces, and is fitted to no case, but wasn't built blind to any. Growth counted, self-limited or not, at any temperature that the paper tried, unless one foreign solid stayed favoured. The figures are rev-vdW-DF2's. Its new cases are too few for a pass. Of 6 processes that grew the metal, it grew it in 3, but all of those are just old cases with one more dose. In 6 that grew an oxide or a nitride, it grew no metal, but nothing else either. For 7 precursors, its temperatures of decomposition were a mean 219 K from the published ones (42% of the absolute temperature; +162 K with its sign), or 120 K (23%; +40 K) if their carbon can become graphite, against 85 K for guessing their median. Many of the published ones are only upper bounds, and one is disputed. On the old cases, which are no test of the changes, it grew the metal in 19 of the 24 that did (RPBE in 4, and rev-vdW-DF2 in 2 if every adsorbate crowds every other), and wrongly in 3 of the 11 that didn't. It was off by 78 K (16%; +58 K) in 18 lowest reported temperatures of growth, against 47 K for guessing, and by 267 K (50%; +255 K) in 8 of decomposition, or 126 K (24%; +37 K) with graphite, against 86 K. Temperatures outside 50 to 650 °C count as those ends, and without graphite 9 of the 15 precursors didn't decompose below 650 °C. Most of the processes that grew the metal burn the ligands of Ru, Rh or Ir, and none confirms the model's growth from a chloride, or of a silicide or an aluminide. The model also missed our pass mark on published processes for Co, Cu, Ni, Pt, W and four nitrides, with no silicide or aluminide among them. They were listed beforehand, but the model was then changed after runs on closely related cycles, and a few weren't calculated. In rev-vdW-DF2 it grew the metal in 13 of 15 that did (7 if every adsorbate crowds every other, and 4 in RPBE), though two of those were only a Cu precursor's own decomposition. The count stayed at 13 until more of nitrogen's steps were added, which made it 14, but that came after these results had been seen, so the gain is no test. It grew the metal in just 2 of 12 more that had been set aside as poorer tests. It grew a conducting nitride in 2 of 10 that did, and only from 450 °C. Of 28 that gave an oxide, another nitride or nothing, it wrongly grew the conductor in 11 (4 with that crowding), and nothing in 14. With O₂ or O₃ as the only co-reactant, all 12 processes of Co, Cu, Ni and W really gave oxides, but it gave the metal in 7. It was off by a mean 122 K (23% of the absolute temperature; +89 K with its sign) in 11 lowest reported temperatures of growth, most of all on the nitrides, against 79 K for guessing their median. In 11 temperatures of decomposition, many only bounds and none on Cu or Ni, it was off by 264 K (51%; +264 K), or 135 K (26%; +84 K) with graphite, against 66 K. Those figures count as 650 °C the 2 that didn't grow below that, and the 7 that didn't decompose (1 with graphite)."], "members": [{"member": "Pt(CH2CHCH2)2", "note": "Perhaps lower in rev-vdW-DF2, r²SCAN+rVV10 and optB88-vdW. As the precursor lands, a ligand already lets go of much of its hold on the metal, so its binding includes that, and its first barriers aren't those of the whole molecule. Whether a search finds such a form is partly chance, and can make similar precursors' binding differ by over 2 eV. The precursor's carbon has no sink in the model's main runs, so any that stays shuts the face, and limits the growth by assumption. A lack of deposition by the precursor alone, or a window's upper end, is therefore no sign that it's stable. In the other limit, if its carbon can also become graphite with no barrier, which may be too easy, the precursor alone first goes on depositing at 50 °C in rev-vdW-DF2. Only bare C atoms and chains become graphite, so any other fragments can jam the face, and delay that by over 100 K.", "rev-vdW-DF2": 323.0, "r²SCAN+rVV10": 323.0, "optB88-vdW": 323.0, "RPBE": 348.0}, {"member": "Pt(CH3)2(CO)2", "note": "Perhaps lower in rev-vdW-DF2, r²SCAN+rVV10, optB88-vdW and RPBE. The precursor's carbon has no sink in the model's main runs, so any that stays shuts the face, and limits the growth by assumption. A lack of deposition by the precursor alone, or a window's upper end, is therefore no sign that it's stable. In the other limit, if its carbon can also become graphite with no barrier, which may be too easy, the precursor alone first goes on depositing at 125 °C in rev-vdW-DF2. Only bare C atoms and chains become graphite, so any other fragments can jam the face, and delay that by over 100 K.", "rev-vdW-DF2": 323.0, "r²SCAN+rVV10": 323.0, "optB88-vdW": 323.0, "RPBE": 323.0}, {"member": "Pt(CH3)2(cod)", "note": "None up to 923 K in RPBE. Perhaps lower in rev-vdW-DF2, r²SCAN+rVV10 and optB88-vdW. As the precursor lands, a ligand already lets go of much of its hold on the metal, so its binding includes that, and its first barriers aren't those of the whole molecule. Whether a search finds such a form is partly chance, and can make similar precursors' binding differ by over 2 eV. The precursor's carbon has no sink in the model's main runs, so any that stays shuts the face, and limits the growth by assumption. A lack of deposition by the precursor alone, or a window's upper end, is therefore no sign that it's stable. In the other limit, if its carbon can also become graphite with no barrier, which may be too easy, the precursor alone first goes on depositing at 450 °C in rev-vdW-DF2. Only bare C atoms and chains become graphite, so any other fragments can jam the face, and delay that by over 100 K.", "rev-vdW-DF2": 323.0, "r²SCAN+rVV10": 323.0, "optB88-vdW": 323.0}, {"member": "Pt(CH3)3Cp", "note": "None up to 923 K in RPBE. Perhaps lower in rev-vdW-DF2, r²SCAN+rVV10 and optB88-vdW. As the precursor lands, a ligand already lets go of much of its hold on the metal, so its binding includes that, and its first barriers aren't those of the whole molecule. Whether a search finds such a form is partly chance, and can make similar precursors' binding differ by over 2 eV. The precursor's carbon has no sink in the model's main runs, so any that stays shuts the face, and limits the growth by assumption. A lack of deposition by the precursor alone, or a window's upper end, is therefore no sign that it's stable. In the other limit, if its carbon can also become graphite with no barrier, which may be too easy, the precursor alone first goes on depositing at 425 °C in rev-vdW-DF2. Only bare C atoms and chains become graphite, so any other fragments can jam the face, and delay that by over 100 K.", "rev-vdW-DF2": 323.0, "r²SCAN+rVV10": 323.0, "optB88-vdW": 323.0}, {"member": "Pt(MeCp)(CH3)3", "note": "None up to 923 K in RPBE. Perhaps lower in rev-vdW-DF2, r²SCAN+rVV10 and optB88-vdW. The precursor's carbon has no sink in the model's main runs, so any that stays shuts the face, and limits the growth by assumption. A lack of deposition by the precursor alone, or a window's upper end, is therefore no sign that it's stable. In the other limit, if its carbon can also become graphite with no barrier, which may be too easy, the precursor alone first goes on depositing at 425 °C in rev-vdW-DF2. Only bare C atoms and chains become graphite, so any other fragments can jam the face, and delay that by over 100 K.", "rev-vdW-DF2": 323.0, "r²SCAN+rVV10": 323.0, "optB88-vdW": 323.0}, {"member": "Pt(acac)2", "note": "None up to 923 K in RPBE. Perhaps lower in rev-vdW-DF2, r²SCAN+rVV10 and optB88-vdW. The precursor's carbon has no sink in the model's main runs, so any that stays shuts the face, and limits the growth by assumption. A lack of deposition by the precursor alone, or a window's upper end, is therefore no sign that it's stable. In the other limit, if its carbon can also become graphite with no barrier, which may be too easy, the precursor alone first goes on depositing at 175 °C in rev-vdW-DF2. Only bare C atoms and chains become graphite, so any other fragments can jam the face, and delay that by over 100 K.", "rev-vdW-DF2": 323.0, "r²SCAN+rVV10": 323.0, "optB88-vdW": 323.0}], "agreement": {"margin": 25.0, "all methods but RPBE": {"on_each_member's_sign": {"agree": 6, "disagree": 0}, "on_each_pair's_order": {"agree": 0, "disagree": 0, "too_close_to_tell": 15}}, "all methods": {"on_each_member's_sign": {"agree": 6, "disagree": 0}, "on_each_pair's_order": {"agree": 0, "disagree": 0, "too_close_to_tell": 15}}, "r²SCAN+rVV10 against rev-vdW-DF2": {"on_each_member's_sign": {"agree": 6, "disagree": 0}, "on_each_pair's_order": {"agree": 0, "disagree": 0, "too_close_to_tell": 15}, "mean_difference": 0.0, "mean_absolute_difference_as_percent_of_the_mean_size": 0.0, "mean_absolute_difference_in_changes_between_members_as_percent_of_their_mean_size": null}, "optB88-vdW against rev-vdW-DF2": {"on_each_member's_sign": {"agree": 6, "disagree": 0}, "on_each_pair's_order": {"agree": 0, "disagree": 0, "too_close_to_tell": 15}, "mean_difference": 0.0, "mean_absolute_difference_as_percent_of_the_mean_size": 0.0, "mean_absolute_difference_in_changes_between_members_as_percent_of_their_mean_size": null}, "RPBE against rev-vdW-DF2": {"on_each_member's_sign": {"agree": 2, "disagree": 0}, "on_each_pair's_order": {"agree": 0, "disagree": 0, "too_close_to_tell": 1}, "mean_difference": 12.5, "mean_absolute_difference_as_percent_of_the_mean_size": 3.9, "mean_absolute_difference_in_changes_between_members_as_percent_of_their_mean_size": null}}}, {"quantity": "the lowest temperature at which the precursor by itself goes on depositing if its carbon can also become graphite with no barrier, in K", "methods_and_checks": ["Our own mean-field simulations of thermal ALD on one face of the film, every 25 °C from 50 to 650 °C, with rate constants from plane-wave DFT: rev-vdW-DF2's structures and vibrations, and each functional's single points. Doses are 10 Pa of the precursor for 2 s and 100 Pa of each co-reactant for 10 s. optB88-vdW is close kin to rev-vdW-DF2, and RPBE has no dispersion, which can give a molecule a false barrier to landing. The model has only the film's own surface and buries free carbon only where a quantity says so, so it can miss the decomposition that ends a real window. It assumes that by-products never return, so that an uphill cycle can run, that a dose of Si or B limits itself, and that just one layer of a compound film can react in a cycle, and mixes freely. It also assumes that H and a co-reactant's own species don't crowd the precursor's, though in DFT's layers they do. Many windows rest on that, so a note gives rev-vdW-DF2's value with shared crowding where it differs. Each cycle has its own list of steps, whose choice can change a carbon-bearing precursor's growth hundreds of times, and decide whether there is any. A full layer can jam, since a step's products need their whole size in it, which can give a false lack of growth. Growth can be very sensitive to those sizes: making one residue 7% smaller cut one cycle's a hundredfold, and giving fragments that differ only in H their own sizes, in place of one, moved some onsets by over 200 K, in several functionals alike. Growth counts as the film's where it's near its composition, the precursor doesn't go on depositing with its residues, and no one foreign solid stays favoured, with over one atom a nm² of its foreign elements on the face, through all the doses (in unlimited growth, the precursor's) of the last cycle, or of most of the last ones where they swing. One usually is after some dose, so a real film may be impure. Growth doesn't count as self-limited where a longer dose of the precursor, or of a co-reactant with Al or Zn, was found to raise the deposit steeply, to several layers. All four functionals put every checked deposition from a halide, a carbonyl or RuO4 too far uphill, by about half of its enthalpy's mean size, so a lack of growth, or etching, may be false even where they agree. This model missed our pass mark against published processes (70% of each outcome right, and temperatures within 50 K, better than guessing their median and 75% in order). So did an earlier version, whose cases guided its changes. It ran at its own doses, on flat faces, and is fitted to no case, but wasn't built blind to any. Growth counted, self-limited or not, at any temperature that the paper tried, unless one foreign solid stayed favoured. The figures are rev-vdW-DF2's. Its new cases are too few for a pass. Of 6 processes that grew the metal, it grew it in 3, but all of those are just old cases with one more dose. In 6 that grew an oxide or a nitride, it grew no metal, but nothing else either. For 7 precursors, its temperatures of decomposition were a mean 219 K from the published ones (42% of the absolute temperature; +162 K with its sign), or 120 K (23%; +40 K) if their carbon can become graphite, against 85 K for guessing their median. Many of the published ones are only upper bounds, and one is disputed. On the old cases, which are no test of the changes, it grew the metal in 19 of the 24 that did (RPBE in 4, and rev-vdW-DF2 in 2 if every adsorbate crowds every other), and wrongly in 3 of the 11 that didn't. It was off by 78 K (16%; +58 K) in 18 lowest reported temperatures of growth, against 47 K for guessing, and by 267 K (50%; +255 K) in 8 of decomposition, or 126 K (24%; +37 K) with graphite, against 86 K. Temperatures outside 50 to 650 °C count as those ends, and without graphite 9 of the 15 precursors didn't decompose below 650 °C. Most of the processes that grew the metal burn the ligands of Ru, Rh or Ir, and none confirms the model's growth from a chloride, or of a silicide or an aluminide. The model also missed our pass mark on published processes for Co, Cu, Ni, Pt, W and four nitrides, with no silicide or aluminide among them. They were listed beforehand, but the model was then changed after runs on closely related cycles, and a few weren't calculated. In rev-vdW-DF2 it grew the metal in 13 of 15 that did (7 if every adsorbate crowds every other, and 4 in RPBE), though two of those were only a Cu precursor's own decomposition. The count stayed at 13 until more of nitrogen's steps were added, which made it 14, but that came after these results had been seen, so the gain is no test. It grew the metal in just 2 of 12 more that had been set aside as poorer tests. It grew a conducting nitride in 2 of 10 that did, and only from 450 °C. Of 28 that gave an oxide, another nitride or nothing, it wrongly grew the conductor in 11 (4 with that crowding), and nothing in 14. With O₂ or O₃ as the only co-reactant, all 12 processes of Co, Cu, Ni and W really gave oxides, but it gave the metal in 7. It was off by a mean 122 K (23% of the absolute temperature; +89 K with its sign) in 11 lowest reported temperatures of growth, most of all on the nitrides, against 79 K for guessing their median. In 11 temperatures of decomposition, many only bounds and none on Cu or Ni, it was off by 264 K (51%; +264 K), or 135 K (26%; +84 K) with graphite, against 66 K. Those figures count as 650 °C the 2 that didn't grow below that, and the 7 that didn't decompose (1 with graphite)."], "members": [{"member": "Pt(CH2CHCH2)2", "note": "Perhaps lower in rev-vdW-DF2, r²SCAN+rVV10 and optB88-vdW. As the precursor lands, a ligand already lets go of much of its hold on the metal, so its binding includes that, and its first barriers aren't those of the whole molecule. Whether a search finds such a form is partly chance, and can make similar precursors' binding differ by over 2 eV. The precursor's carbon has no sink in the model's main runs, so any that stays shuts the face, and limits the growth by assumption. A lack of deposition by the precursor alone, or a window's upper end, is therefore no sign that it's stable. In the other limit, if its carbon can also become graphite with no barrier, which may be too easy, the precursor alone first goes on depositing at 50 °C in rev-vdW-DF2. Only bare C atoms and chains become graphite, so any other fragments can jam the face, and delay that by over 100 K.", "rev-vdW-DF2": 323.0, "r²SCAN+rVV10": 323.0, "optB88-vdW": 323.0, "RPBE": 473.0}, {"member": "Pt(CH3)2(CO)2", "note": "With shared crowding, 473 K. The precursor's carbon has no sink in the model's main runs, so any that stays shuts the face, and limits the growth by assumption. A lack of deposition by the precursor alone, or a window's upper end, is therefore no sign that it's stable. In the other limit, if its carbon can also become graphite with no barrier, which may be too easy, the precursor alone first goes on depositing at 125 °C in rev-vdW-DF2. Only bare C atoms and chains become graphite, so any other fragments can jam the face, and delay that by over 100 K.", "rev-vdW-DF2": 398.0, "r²SCAN+rVV10": 398.0, "optB88-vdW": 398.0, "RPBE": 398.0}, {"member": "Pt(CH3)2(cod)", "note": "No temperature can be given in RPBE. With shared crowding, 673 K. As the precursor lands, a ligand already lets go of much of its hold on the metal, so its binding includes that, and its first barriers aren't those of the whole molecule. Whether a search finds such a form is partly chance, and can make similar precursors' binding differ by over 2 eV. The precursor's carbon has no sink in the model's main runs, so any that stays shuts the face, and limits the growth by assumption. A lack of deposition by the precursor alone, or a window's upper end, is therefore no sign that it's stable. In the other limit, if its carbon can also become graphite with no barrier, which may be too easy, the precursor alone first goes on depositing at 450 °C in rev-vdW-DF2. Only bare C atoms and chains become graphite, so any other fragments can jam the face, and delay that by over 100 K.", "rev-vdW-DF2": 723.0, "r²SCAN+rVV10": 773.0, "optB88-vdW": 673.0}, {"member": "Pt(CH3)3Cp", "note": "No temperature can be given in RPBE. With shared crowding, 723 K. As the precursor lands, a ligand already lets go of much of its hold on the metal, so its binding includes that, and its first barriers aren't those of the whole molecule. Whether a search finds such a form is partly chance, and can make similar precursors' binding differ by over 2 eV. The precursor's carbon has no sink in the model's main runs, so any that stays shuts the face, and limits the growth by assumption. A lack of deposition by the precursor alone, or a window's upper end, is therefore no sign that it's stable. In the other limit, if its carbon can also become graphite with no barrier, which may be too easy, the precursor alone first goes on depositing at 425 °C in rev-vdW-DF2. Only bare C atoms and chains become graphite, so any other fragments can jam the face, and delay that by over 100 K.", "rev-vdW-DF2": 698.0, "r²SCAN+rVV10": 773.0, "optB88-vdW": 698.0}, {"member": "Pt(MeCp)(CH3)3", "note": "No temperature can be given in RPBE. With shared crowding, 673 K. The precursor's carbon has no sink in the model's main runs, so any that stays shuts the face, and limits the growth by assumption. A lack of deposition by the precursor alone, or a window's upper end, is therefore no sign that it's stable. In the other limit, if its carbon can also become graphite with no barrier, which may be too easy, the precursor alone first goes on depositing at 425 °C in rev-vdW-DF2. Only bare C atoms and chains become graphite, so any other fragments can jam the face, and delay that by over 100 K.", "rev-vdW-DF2": 698.0, "r²SCAN+rVV10": 748.0, "optB88-vdW": 498.0}, {"member": "Pt(acac)2", "note": "No temperature can be given in RPBE. With shared crowding, 473 K. The precursor's carbon has no sink in the model's main runs, so any that stays shuts the face, and limits the growth by assumption. A lack of deposition by the precursor alone, or a window's upper end, is therefore no sign that it's stable. In the other limit, if its carbon can also become graphite with no barrier, which may be too easy, the precursor alone first goes on depositing at 175 °C in rev-vdW-DF2. Only bare C atoms and chains become graphite, so any other fragments can jam the face, and delay that by over 100 K.", "rev-vdW-DF2": 448.0, "r²SCAN+rVV10": 423.0, "optB88-vdW": 473.0}], "agreement": {"margin": 25.0, "all methods but RPBE": {"on_each_member's_sign": {"agree": 6, "disagree": 0}, "on_each_pair's_order": {"agree": 10, "disagree": 0, "too_close_to_tell": 5}}, "all methods": {"on_each_member's_sign": {"agree": 6, "disagree": 0}, "on_each_pair's_order": {"agree": 9, "disagree": 1, "too_close_to_tell": 5}}, "r²SCAN+rVV10 against rev-vdW-DF2": {"on_each_member's_sign": {"agree": 6, "disagree": 0}, "on_each_pair's_order": {"agree": 11, "disagree": 0, "too_close_to_tell": 4}, "mean_difference": 25.0, "mean_absolute_difference_as_percent_of_the_mean_size": 6.1, "mean_absolute_difference_in_changes_between_members_as_percent_of_their_mean_size": 22.2}, "optB88-vdW against rev-vdW-DF2": {"on_each_member's_sign": {"agree": 6, "disagree": 0}, "on_each_pair's_order": {"agree": 11, "disagree": 0, "too_close_to_tell": 4}, "mean_difference": -37.5, "mean_absolute_difference_as_percent_of_the_mean_size": 8.4, "mean_absolute_difference_in_changes_between_members_as_percent_of_their_mean_size": 40.5}, "RPBE against rev-vdW-DF2": {"on_each_member's_sign": {"agree": 2, "disagree": 0}, "on_each_pair's_order": {"agree": 0, "disagree": 1}, "mean_difference": 75.0, "mean_absolute_difference_as_percent_of_the_mean_size": 20.8, "mean_absolute_difference_in_changes_between_members_as_percent_of_their_mean_size": 200.0}}}, {"quantity": "the width of the film's window of self-limited growth up to 400 °C, in K (25 for each temperature in it)", "methods_and_checks": ["Our own mean-field simulations of thermal ALD on one face of the film, every 25 °C from 50 to 650 °C, with rate constants from plane-wave DFT: rev-vdW-DF2's structures and vibrations, and each functional's single points. Doses are 10 Pa of the precursor for 2 s and 100 Pa of each co-reactant for 10 s. optB88-vdW is close kin to rev-vdW-DF2, and RPBE has no dispersion, which can give a molecule a false barrier to landing. The model has only the film's own surface and buries free carbon only where a quantity says so, so it can miss the decomposition that ends a real window. It assumes that by-products never return, so that an uphill cycle can run, that a dose of Si or B limits itself, and that just one layer of a compound film can react in a cycle, and mixes freely. It also assumes that H and a co-reactant's own species don't crowd the precursor's, though in DFT's layers they do. Many windows rest on that, so a note gives rev-vdW-DF2's value with shared crowding where it differs. Each cycle has its own list of steps, whose choice can change a carbon-bearing precursor's growth hundreds of times, and decide whether there is any. A full layer can jam, since a step's products need their whole size in it, which can give a false lack of growth. Growth can be very sensitive to those sizes: making one residue 7% smaller cut one cycle's a hundredfold, and giving fragments that differ only in H their own sizes, in place of one, moved some onsets by over 200 K, in several functionals alike. Growth counts as the film's where it's near its composition, the precursor doesn't go on depositing with its residues, and no one foreign solid stays favoured, with over one atom a nm² of its foreign elements on the face, through all the doses (in unlimited growth, the precursor's) of the last cycle, or of most of the last ones where they swing. One usually is after some dose, so a real film may be impure. Growth doesn't count as self-limited where a longer dose of the precursor, or of a co-reactant with Al or Zn, was found to raise the deposit steeply, to several layers. All four functionals put every checked deposition from a halide, a carbonyl or RuO4 too far uphill, by about half of its enthalpy's mean size, so a lack of growth, or etching, may be false even where they agree. This model missed our pass mark against published processes (70% of each outcome right, and temperatures within 50 K, better than guessing their median and 75% in order). So did an earlier version, whose cases guided its changes. It ran at its own doses, on flat faces, and is fitted to no case, but wasn't built blind to any. Growth counted, self-limited or not, at any temperature that the paper tried, unless one foreign solid stayed favoured. The figures are rev-vdW-DF2's. Its new cases are too few for a pass. Of 6 processes that grew the metal, it grew it in 3, but all of those are just old cases with one more dose. In 6 that grew an oxide or a nitride, it grew no metal, but nothing else either. For 7 precursors, its temperatures of decomposition were a mean 219 K from the published ones (42% of the absolute temperature; +162 K with its sign), or 120 K (23%; +40 K) if their carbon can become graphite, against 85 K for guessing their median. Many of the published ones are only upper bounds, and one is disputed. On the old cases, which are no test of the changes, it grew the metal in 19 of the 24 that did (RPBE in 4, and rev-vdW-DF2 in 2 if every adsorbate crowds every other), and wrongly in 3 of the 11 that didn't. It was off by 78 K (16%; +58 K) in 18 lowest reported temperatures of growth, against 47 K for guessing, and by 267 K (50%; +255 K) in 8 of decomposition, or 126 K (24%; +37 K) with graphite, against 86 K. Temperatures outside 50 to 650 °C count as those ends, and without graphite 9 of the 15 precursors didn't decompose below 650 °C. Most of the processes that grew the metal burn the ligands of Ru, Rh or Ir, and none confirms the model's growth from a chloride, or of a silicide or an aluminide. The model also missed our pass mark on published processes for Co, Cu, Ni, Pt, W and four nitrides, with no silicide or aluminide among them. They were listed beforehand, but the model was then changed after runs on closely related cycles, and a few weren't calculated. In rev-vdW-DF2 it grew the metal in 13 of 15 that did (7 if every adsorbate crowds every other, and 4 in RPBE), though two of those were only a Cu precursor's own decomposition. The count stayed at 13 until more of nitrogen's steps were added, which made it 14, but that came after these results had been seen, so the gain is no test. It grew the metal in just 2 of 12 more that had been set aside as poorer tests. It grew a conducting nitride in 2 of 10 that did, and only from 450 °C. Of 28 that gave an oxide, another nitride or nothing, it wrongly grew the conductor in 11 (4 with that crowding), and nothing in 14. With O₂ or O₃ as the only co-reactant, all 12 processes of Co, Cu, Ni and W really gave oxides, but it gave the metal in 7. It was off by a mean 122 K (23% of the absolute temperature; +89 K with its sign) in 11 lowest reported temperatures of growth, most of all on the nitrides, against 79 K for guessing their median. In 11 temperatures of decomposition, many only bounds and none on Cu or Ni, it was off by 264 K (51%; +264 K), or 135 K (26%; +84 K) with graphite, against 66 K. Those figures count as 650 °C the 2 that didn't grow below that, and the 7 that didn't decompose (1 with graphite)."], "members": [{"member": "Pt(CH2CHCH2)2", "note": "As the precursor lands, a ligand already lets go of much of its hold on the metal, so its binding includes that, and its first barriers aren't those of the whole molecule. Whether a search finds such a form is partly chance, and can make similar precursors' binding differ by over 2 eV. The precursor's carbon has no sink in the model's main runs, so any that stays shuts the face, and limits the growth by assumption. A lack of deposition by the precursor alone, or a window's upper end, is therefore no sign that it's stable. In the other limit, if its carbon can also become graphite with no barrier, which may be too easy, the precursor alone first goes on depositing at 50 °C in rev-vdW-DF2. Only bare C atoms and chains become graphite, so any other fragments can jam the face, and delay that by over 100 K. Growth counts as self-limited at 300 °C in rev-vdW-DF2; 350 to 400 °C in r²SCAN+rVV10; 250 °C in optB88-vdW, though it's unlimited at a lower temperature. Only thresholds tell the two apart, so it may still rise in step with the dose. ", "rev-vdW-DF2": 0.0, "r²SCAN+rVV10": 25.0, "optB88-vdW": 0.0, "RPBE": 0.0}, {"member": "Pt(CH3)2(CO)2", "note": "The precursor's carbon has no sink in the model's main runs, so any that stays shuts the face, and limits the growth by assumption. A lack of deposition by the precursor alone, or a window's upper end, is therefore no sign that it's stable. In the other limit, if its carbon can also become graphite with no barrier, which may be too easy, the precursor alone first goes on depositing at 125 °C in rev-vdW-DF2. Only bare C atoms and chains become graphite, so any other fragments can jam the face, and delay that by over 100 K.", "rev-vdW-DF2": 0.0, "r²SCAN+rVV10": 0.0, "optB88-vdW": 0.0, "RPBE": 0.0}, {"member": "Pt(CH3)2(cod)", "note": "As the precursor lands, a ligand already lets go of much of its hold on the metal, so its binding includes that, and its first barriers aren't those of the whole molecule. Whether a search finds such a form is partly chance, and can make similar precursors' binding differ by over 2 eV. The precursor's carbon has no sink in the model's main runs, so any that stays shuts the face, and limits the growth by assumption. A lack of deposition by the precursor alone, or a window's upper end, is therefore no sign that it's stable. In the other limit, if its carbon can also become graphite with no barrier, which may be too easy, the precursor alone first goes on depositing at 450 °C in rev-vdW-DF2. Only bare C atoms and chains become graphite, so any other fragments can jam the face, and delay that by over 100 K. ", "rev-vdW-DF2": 0.0, "r²SCAN+rVV10": 0.0, "optB88-vdW": 0.0, "RPBE": 0.0}, {"member": "Pt(CH3)3Cp", "note": "With shared crowding, 25 K. As the precursor lands, a ligand already lets go of much of its hold on the metal, so its binding includes that, and its first barriers aren't those of the whole molecule. Whether a search finds such a form is partly chance, and can make similar precursors' binding differ by over 2 eV. The precursor's carbon has no sink in the model's main runs, so any that stays shuts the face, and limits the growth by assumption. A lack of deposition by the precursor alone, or a window's upper end, is therefore no sign that it's stable. In the other limit, if its carbon can also become graphite with no barrier, which may be too easy, the precursor alone first goes on depositing at 425 °C in rev-vdW-DF2. Only bare C atoms and chains become graphite, so any other fragments can jam the face, and delay that by over 100 K. ", "rev-vdW-DF2": 0.0, "r²SCAN+rVV10": 0.0, "optB88-vdW": 0.0, "RPBE": 0.0}, {"member": "Pt(MeCp)(CH3)3", "note": "The precursor's carbon has no sink in the model's main runs, so any that stays shuts the face, and limits the growth by assumption. A lack of deposition by the precursor alone, or a window's upper end, is therefore no sign that it's stable. In the other limit, if its carbon can also become graphite with no barrier, which may be too easy, the precursor alone first goes on depositing at 425 °C in rev-vdW-DF2. Only bare C atoms and chains become graphite, so any other fragments can jam the face, and delay that by over 100 K.", "rev-vdW-DF2": 0.0, "r²SCAN+rVV10": 0.0, "optB88-vdW": 0.0, "RPBE": 0.0}, {"member": "Pt(PF3)4", "rev-vdW-DF2": 0.0, "r²SCAN+rVV10": 0.0, "optB88-vdW": 0.0, "RPBE": 0.0}, {"member": "Pt(acac)2", "note": "The precursor's own deposition leaves 0 K of rev-vdW-DF2's window if its carbon can also become graphite with no barrier. At 375 °C rev-vdW-DF2 favours solid C after Pt(acac)2, by 1.14 eV an atom. The model keeps such atoms on top, for another dose to remove, so a real film may be less pure, or that solid. The precursor's carbon has no sink in the model's main runs, so any that stays shuts the face, and limits the growth by assumption. A lack of deposition by the precursor alone, or a window's upper end, is therefore no sign that it's stable. In the other limit, if its carbon can also become graphite with no barrier, which may be too easy, the precursor alone first goes on depositing at 175 °C in rev-vdW-DF2. Only bare C atoms and chains become graphite, so any other fragments can jam the face, and delay that by over 100 K. Growth counts as self-limited at 325 to 350 °C in optB88-vdW, though it's unlimited at a lower temperature. Only thresholds tell the two apart, so it may still rise in step with the dose. At 300 °C in rev-vdW-DF2 the cycles don't settle, but swing, and their mean is given. Such swings need the model's uniform layer, and may not be real.", "rev-vdW-DF2": 75.0, "r²SCAN+rVV10": 25.0, "optB88-vdW": 25.0, "RPBE": 0.0}, {"member": "PtF6", "note": "With shared crowding, 50 K. At 100 °C rev-vdW-DF2 favours solid PtF4 after PtF6, by 0.26 eV an atom. The model keeps such atoms on top, for another dose to remove, so a real film may be less pure, or that solid. PtF4 or PtF5 leaves as fast as its vapour pressure in the model allows at 50 to 75 °C in rev-vdW-DF2; 175 to 225 °C in r²SCAN+rVV10; 100 to 150 °C in optB88-vdW. That rate is an upper bound, and the pressure can be several powers of ten off, so any etching, onset or end of growth there is unsure. At 150 °C in r²SCAN+rVV10 the cycles don't settle, but swing, and their mean is given. Such swings need the model's uniform layer, and may not be real.", "rev-vdW-DF2": 75.0, "r²SCAN+rVV10": 100.0, "optB88-vdW": 75.0, "RPBE": 0.0}], "agreement": {"margin": 25.0, "all methods but RPBE": {"on_each_member's_sign": {"agree": 1, "disagree": 0, "too_close_to_tell": 7}, "on_each_pair's_order": {"agree": 6, "disagree": 0, "too_close_to_tell": 22}}, "all methods": {"on_each_member's_sign": {"agree": 0, "disagree": 0, "too_close_to_tell": 8}, "on_each_pair's_order": {"agree": 0, "disagree": 0, "too_close_to_tell": 28}}, "r²SCAN+rVV10 against rev-vdW-DF2": {"on_each_member's_sign": {"agree": 1, "disagree": 0, "too_close_to_tell": 7}, "on_each_pair's_order": {"agree": 6, "disagree": 0, "too_close_to_tell": 22}, "mean_difference": 0.0, "mean_absolute_difference_as_percent_of_the_mean_size": null, "mean_absolute_difference_in_changes_between_members_as_percent_of_their_mean_size": 72.2}, "optB88-vdW against rev-vdW-DF2": {"on_each_member's_sign": {"agree": 1, "disagree": 0, "too_close_to_tell": 7}, "on_each_pair's_order": {"agree": 6, "disagree": 0, "too_close_to_tell": 22}, "mean_difference": -6.25, "mean_absolute_difference_as_percent_of_the_mean_size": null, "mean_absolute_difference_in_changes_between_members_as_percent_of_their_mean_size": 38.9}, "RPBE against rev-vdW-DF2": {"on_each_member's_sign": {"agree": 0, "disagree": 0, "too_close_to_tell": 8}, "on_each_pair's_order": {"agree": 0, "disagree": 0, "too_close_to_tell": 28}, "mean_difference": -18.8, "mean_absolute_difference_as_percent_of_the_mean_size": null, "mean_absolute_difference_in_changes_between_members_as_percent_of_their_mean_size": 100.0}}}]}